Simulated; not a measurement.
{"series": "Wet etching by water, helped by H₃PO₄, with 3 further water molecules: B–OSi(OH)₃, with OH or F on the centre", "what_changes": "the number of F groups on the centre", "about": "These values are gathered from the members' own records, and the series may have further members that aren't given here. A pair of members is compared in the methods that have both. The methods disagree on it if two put it in opposite orders, each by more than any stated margin, and it's otherwise too close to tell if one is within that margin. Signs are counted likewise. A percentage is null where the mean size is within the margin. Agreement between methods doesn't show that they're right.", "quantities": [{"quantity": "the free-energy barrier at 25 °C, in kJ/mol, as the largest rise from the separate reactants, their complex or an intermediate", "methods_and_checks": ["Each cluster is a free molecule, whose name gives the bond that breaks after a dash, or as atoms 1 and 2 of its SMILES, and one step's rate isn't a film's etch rate. The functionals' values are def2-TZVPD single points by PySCF 2.15.1, in SMD water unless another continuum is named, on B3LYP-D4's structures, which a learned potential proposed, and with B3LYP-D4's vibrations. Any CCSD(T) is Psi4 1.11's DLPNO, with MP2's correction to the basis limit and ωB97M-V's solvation. The separate reactants are the cluster alone, and the etchant with its waters, each at 1 mol/L but for water, which is pure. Every method's barrier is along the path whose top is the lowest found by ωB97M-V, though it may start from a minimum beside that path, and every method's highest free energy is on that same path, which needn't be the lowest by the other methods. These calculations missed their check against measurements. ωB97M-V's barriers are 13 kJ/mol (17%) off on average for molecules in water, and order 49 of 53 clearly different pairs rightly, but its differences are about as far off as the measured ones are large. Against films' etch rates it's 27 kJ/mol (30%) off for Si, Ge and their compounds, and 44 (54%) too low for metals' oxides. It orders only 24 of 35 clear pairs of films rightly, and wrongly makes nitride faster than silica in dilute HF, and Ge slower than Si in H₂O₂.", "Water's own path also runs in such a bath, so a barrier above water's doesn't mean that this etchant slows the step."], "members": [{"member": "B(OH)₂–OSi(OH)₃", "note": "Associative.", "ωB97M-V": 55.9, "PBE0-D3(BJ)": 50.5, "r²SCAN-D4": 47.1, "LC-ωPBE-D3(BJ)": 53.2, "ωB97M-V in C-PCM": 54.5}, {"member": "B(OH)F–OSi(OH)₃", "note": "Associative. Its record lists a doubt.", "ωB97M-V": 46.9, "PBE0-D3(BJ)": 48.7, "r²SCAN-D4": 47.5, "LC-ωPBE-D3(BJ)": 53.0, "ωB97M-V in C-PCM": 52.8}, {"member": "BF₂–OSi(OH)₃", "note": "Associative. Its record lists a doubt.", "PBE0-D3(BJ)": 47.8, "r²SCAN-D4": 45.3, "LC-ωPBE-D3(BJ)": 50.6, "ωB97M-V in C-PCM": 41.8}]}, {"quantity": "the path's highest free energy above the separate reactants at 25 °C, in kJ/mol", "methods_and_checks": ["Each cluster is a free molecule, whose name gives the bond that breaks after a dash, or as atoms 1 and 2 of its SMILES, and one step's rate isn't a film's etch rate. The functionals' values are def2-TZVPD single points by PySCF 2.15.1, in SMD water unless another continuum is named, on B3LYP-D4's structures, which a learned potential proposed, and with B3LYP-D4's vibrations. Any CCSD(T) is Psi4 1.11's DLPNO, with MP2's correction to the basis limit and ωB97M-V's solvation. The separate reactants are the cluster alone, and the etchant with its waters, each at 1 mol/L but for water, which is pure. Every method's barrier is along the path whose top is the lowest found by ωB97M-V, though it may start from a minimum beside that path, and every method's highest free energy is on that same path, which needn't be the lowest by the other methods. These calculations missed their check against measurements. ωB97M-V's barriers are 13 kJ/mol (17%) off on average for molecules in water, and order 49 of 53 clearly different pairs rightly, but its differences are about as far off as the measured ones are large. Against films' etch rates it's 27 kJ/mol (30%) off for Si, Ge and their compounds, and 44 (54%) too low for metals' oxides. It orders only 24 of 35 clear pairs of films rightly, and wrongly makes nitride faster than silica in dilute HF, and Ge slower than Si in H₂O₂.", "Water's own path also runs in such a bath, so a barrier above water's doesn't mean that this etchant slows the step."], "members": [{"member": "B(OH)₂–OSi(OH)₃", "ωB97M-V": 55.9, "PBE0-D3(BJ)": 50.5, "r²SCAN-D4": 47.1, "LC-ωPBE-D3(BJ)": 53.2, "ωB97M-V in C-PCM": 54.5}, {"member": "B(OH)F–OSi(OH)₃", "ωB97M-V": 37.3, "PBE0-D3(BJ)": 36.4, "r²SCAN-D4": 32.2, "LC-ωPBE-D3(BJ)": 39.8, "ωB97M-V in C-PCM": 45.8}, {"member": "BF₂–OSi(OH)₃", "ωB97M-V": 14.1, "PBE0-D3(BJ)": 13.0, "r²SCAN-D4": 7.0, "LC-ωPBE-D3(BJ)": 18.2, "ωB97M-V in C-PCM": 13.9}], "agreement": {"margin": 4.0, "all methods": {"on_each_member's_sign": {"agree": 3, "disagree": 0}, "on_each_pair's_order": {"agree": 3, "disagree": 0}}, "PBE0-D3(BJ) against ωB97M-V": {"on_each_member's_sign": {"agree": 3, "disagree": 0}, "on_each_pair's_order": {"agree": 3, "disagree": 0}, "mean_difference": -2.47, "mean_absolute_difference_as_percent_of_the_mean_size": 6.9, "mean_absolute_difference_in_changes_between_members_as_percent_of_their_mean_size": 10.8}, "r²SCAN-D4 against ωB97M-V": {"on_each_member's_sign": {"agree": 3, "disagree": 0}, "on_each_pair's_order": {"agree": 3, "disagree": 0}, "mean_difference": -7.0, "mean_absolute_difference_as_percent_of_the_mean_size": 19.6, "mean_absolute_difference_in_changes_between_members_as_percent_of_their_mean_size": 8.9}, "LC-ωPBE-D3(BJ) against ωB97M-V": {"on_each_member's_sign": {"agree": 3, "disagree": 0}, "on_each_pair's_order": {"agree": 3, "disagree": 0}, "mean_difference": 1.3, "mean_absolute_difference_as_percent_of_the_mean_size": 8.7, "mean_absolute_difference_in_changes_between_members_as_percent_of_their_mean_size": 16.3}, "ωB97M-V in C-PCM against ωB97M-V": {"on_each_member's_sign": {"agree": 3, "disagree": 0}, "on_each_pair's_order": {"agree": 3, "disagree": 0}, "mean_difference": 2.3, "mean_absolute_difference_as_percent_of_the_mean_size": 9.4, "mean_absolute_difference_in_changes_between_members_as_percent_of_their_mean_size": 23.7}}}]}